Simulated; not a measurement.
{"material": "amorphous Si₆₇La₂₅Ti₈ oxide", "family": "silicate, aluminate and oxynitride glasses", "design": {"Al": 0, "Mg": 0, "Sr": 0, "La": 25, "Y": 0, "Sc": 0, "Ta": 0, "Ti": 8, "nitrogen": 0}, "nominal_atomic_percent": {"Si": 23.3, "La": 8.7, "Ti": 2.78, "O": 65.22}, "method": "One small cell of this glass, which a learned potential quenched from the melt. r²SCAN in the DFT code relaxed the atoms without spin, in a cell whose volume the potential had set, and HSE06 was run on the result. A gap lies between a cell's highest filled and lowest empty levels at Γ, so tail and defect states count. The formation energy is from the elements' crystals and O₂ and N₂ molecules, with no correction. The quench is many orders of magnitude faster than any real melt's, and the glass has no hydrogen or pores, so a deposited film may be denser or lighter. This composition may crystallise or unmix when it is really melted.", "check_against_measurements": "None of these values has been checked against measurements.", "atoms_in_the_cell": {"La": 8, "O": 54, "Si": 19, "Ti": 2}, "shows_crystalline_order": false, "formation_energy_ev_per_atom": -3.174, "r2scan_gap_ev": 3.893, "hse06_gap_ev": 5.199, "relaxation": {"converged": true, "steps": 11, "energy_change_ev": -0.13, "largest_force_left_ev_per_angstrom": 0.058}, "structure_from_the_learned_potential": {"cubic_cell_side_angstrom": 10.784, "positions_angstrom": {"La": [[7.528, 8.31, 7.761], [0.315, 9.893, 6.673], [0.8, 3.693, 1.048], [6.108, 9.078, 0.564], [6.965, 2.953, 1.365], [9.803, 7.329, 1.564], [2.447, 8.981, 9.932], [4.719, 5.374, 10.259]], "O": [[3.001, 6.747, 3.47], [7.952, 5.543, 8.157], [1.817, 8.346, 7.658], [3.726, 7.147, 6.082], [2.642, 0.994, 4.687], [1.519, 0.28, 8.462], [2.532, 5.339, 1.056], [1.104, 8.652, 4.908], [6.802, 7.066, 9.818], [9.274, 8.422, 3.43], [9.072, 1.695, 6.312], [7.664, 7.356, 5.34], [8.472, 9.06, 0.204], [5.574, 4.902, 1.857], [8.006, 1.164, 3.923], [6.625, 0.313, 1.891], [4.757, 1.216, 8.631], [9.447, 9.361, 8.528], [8.89, 9.428, 5.934], [3.583, 4.701, 5.165], [9.271, 2.656, 0.503], [3.527, 7.032, 8.899], [5.079, 2.449, 0.192], [3.956, 7.525, 0.915], [0.873, 4.063, 5.082], [2.706, 2.133, 9.991], [1.927, 5.655, 7.254], [9.253, 5.977, 10.536], [7.083, 3.045, 7.51], [2.059, 2.734, 7.442], [5.658, 9.469, 8.51], [4.017, 10.652, 10.753], [6.939, 9.545, 4.116], [5.335, 4.947, 8.068], [9.516, 5.523, 5.158], [8.58, 1.505, 8.903], [6.866, 0.475, 7.148], [1.541, 7.788, 1.886], [0.238, 8.626, 10.551], [5.397, 6.408, 4.084], [5.332, 0.844, 4.155], [10.697, 5.136, 2.734], [9.447, 3.186, 4.02], [7.037, 4.499, 10.415], [10.15, 0.282, 10.538], [6.955, 4.927, 5.864], [6.729, 7.362, 1.912], [3.744, 9.483, 4.046], [1.331, 2.292, 2.648], [7.645, 5.437, 3.378], [4.381, 10.656, 6.393], [0.259, 2.479, 9.404], [10.759, 0.941, 4.548], [1.441, 10.411, 2.775]], "Si": [[2.816, 6.748, 1.792], [10.387, 4.524, 4.195], [6.708, 0.239, 3.492], [8.281, 8.745, 4.618], [6.244, 6.078, 2.723], [4.191, 1.383, 10.172], [1.378, 1.017, 3.601], [7.937, 5.787, 4.947], [5.358, 0.051, 7.684], [7.836, 5.769, 9.828], [9.752, 9.535, 10.119], [4.03, 0.099, 4.814], [1.66, 1.849, 8.746], [7.897, 1.691, 7.458], [3.951, 6.228, 4.745], [2.779, 7.049, 7.449], [6.751, 4.607, 7.443], [9.698, 1.741, 10.042], [9.318, 1.728, 4.693]], "Ti": [[2.204, 4.169, 6.278], [2.072, 8.82, 3.508]]}}, "structure_relaxed_by_dft": {"cubic_cell_side_angstrom": 10.784, "positions_angstrom": {"La": [[7.645, 8.307, 7.881], [0.357, 9.947, 6.633], [0.769, 3.694, 1.067], [6.047, 9.053, 0.564], [6.953, 2.938, 1.355], [9.735, 7.338, 1.581], [2.38, 8.969, 9.948], [4.684, 5.375, 10.204]], "O": [[3.007, 6.717, 3.449], [7.927, 5.578, 8.186], [1.788, 8.348, 7.624], [3.706, 7.188, 6.046], [2.635, 0.999, 4.694], [1.553, 0.276, 8.494], [2.494, 5.331, 1.029], [1.114, 8.638, 4.867], [6.68, 6.946, 9.905], [9.236, 8.455, 3.444], [9.082, 1.719, 6.303], [7.685, 7.367, 5.397], [8.344, 9.044, 10.686], [5.624, 4.967, 1.818], [8.005, 1.171, 3.926], [6.625, 0.257, 1.924], [4.778, 1.177, 8.644], [9.61, 9.428, 8.453], [8.925, 9.442, 5.964], [3.601, 4.723, 5.198], [9.263, 2.657, 0.5], [3.518, 7.071, 8.872], [5.112, 2.335, 0.238], [3.945, 7.502, 0.909], [0.889, 4.091, 5.088], [2.75, 2.139, 10.004], [1.977, 5.648, 7.246], [9.149, 5.904, 10.634], [7.106, 3.067, 7.542], [2.072, 2.742, 7.474], [5.715, 9.455, 8.463], [3.994, 10.597, 10.732], [6.931, 9.568, 4.215], [5.304, 4.951, 8.002], [9.537, 5.547, 5.154], [8.622, 1.507, 8.881], [6.872, 0.515, 7.128], [1.53, 7.769, 1.867], [0.154, 8.607, 10.591], [5.413, 6.43, 4.085], [5.327, 0.853, 4.156], [10.68, 5.134, 2.735], [9.47, 3.191, 4.03], [6.965, 4.369, 10.319], [10.123, 0.272, 10.564], [6.988, 4.924, 5.861], [6.783, 7.442, 1.979], [3.728, 9.501, 4.034], [1.334, 2.298, 2.659], [7.672, 5.493, 3.386], [4.38, 10.655, 6.395], [0.296, 2.465, 9.459], [10.752, 0.932, 4.533], [1.457, 10.421, 2.765]], "Si": [[2.793, 6.729, 1.776], [10.393, 4.537, 4.206], [6.71, 0.226, 3.524], [8.278, 8.757, 4.661], [6.276, 6.121, 2.723], [4.202, 1.327, 10.179], [1.377, 1.016, 3.598], [7.954, 5.816, 4.96], [5.387, 0.045, 7.667], [7.765, 5.695, 9.869], [9.745, 9.552, 10.064], [4.031, 0.1, 4.815], [1.692, 1.848, 8.772], [7.913, 1.714, 7.446], [3.959, 6.244, 4.735], [2.786, 7.084, 7.42], [6.748, 4.63, 7.442], [9.71, 1.739, 10.049], [9.317, 1.729, 4.689]], "Ti": [[2.222, 4.167, 6.282], [2.066, 8.824, 3.476]]}}, "run_times": ["a learned potential's quench at 7 K/ps in LAMMPS, 4 melts to a run, 4 runs (397 to 402 atoms): 2,738 to 4,315 s each on 4 vCPUs (AMD EPYC).", "a learned potential's quench of 6 small cells in LAMMPS (83 atoms): 227 s on 4 vCPUs (AMD EPYC).", "r²SCAN relaxation, 6 runs (78 to 83 atoms): 73 to 128 s each on 16 vCPUs (AMD EPYC).", "r²SCAN single point, 6 runs (78 to 83 atoms): 6 to 31 s each on 16 vCPUs (AMD EPYC).", "HSE06 single point, 6 runs (78 to 83 atoms): 13 to 71 s each on 16 vCPUs (AMD EPYC, Intel Xeon)."]}